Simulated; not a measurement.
{"series": "the Ge 2p line of Ge that is bonded to two Ge and two O at an interface, from that of the Ge there, by the stack", "what_changes": "the stack, and the atom's own place and strain", "about": "These values are gathered from the members' own records, and the series may have further members that aren't given here. A pair of members is compared in the methods that have both. The methods disagree on it if two put it in opposite orders, each by more than any stated margin, and it's otherwise too close to tell if one is within that margin. Signs are counted likewise. A percentage is null where the mean size is within the margin. Agreement between methods doesn't show that they're right.", "quantities": [{"quantity": "its shift, in eV", "methods_and_checks": ["XPS binding energies by ΔSCF in VASP 6.6.1, with plane waves to 420 eV and PAW potentials, in the screened hybrid HSE06, the meta-GGA r²SCAN and the GGA PBEsol, each self-consistent. A binding energy is the total energy with one core electron taken from one atom, less the ground state's, with the atoms held. The valence electrons relax about the hole. The hole is spherical and has no spin, and the other core electrons are frozen, so there are no multiplets, spin–orbit splittings, satellites or widths. The structures were relaxed beforehand in our DFT code's HSE06. The runs have the one k-point (¼, ¼, ¼). The electron leaves the cell, and the hole's periodic images are removed by this study's own solution of Komsa and Pasquarello's model, with the layers' calculated optical permittivities. That leaves a lone hole at its nearest interface, with the thick layer on each side going on for ever, and with any layer of under 8.5 Å between them as it is. No layer has free carriers. Each binding energy is calculated as a difference from the same line in a gas. A shift uses no measured value. The valence edge of Ge is its bulk's, at the layer's middle in the clean stack, in each functional's own bands, and a crystal's includes spin–orbit coupling. Its distance from this cell's last filled level is our DFT code's, with r²SCAN's for PBEsol. A measurement from the Fermi level is higher by that level's height over the edge. Against measurements, this study's HSE06 values (r²SCAN's at metals) were off on average by 0.32 eV (28.4%) in 55 shifts of atoms at interfaces or defects (with the right sign in 50 of the 51 of 0.3 eV or more), 0.33 eV (12.1%) in 16 shifts between layers (with the right sign in 16 of the 16 of 0.3 eV or more) and 0.42 eV (42% of a typical shift of 1 eV) in 38 lines counted from another element's or from a metal's Fermi level. Our marks are 25% with nine right signs in ten for each of the first two groups, and 0.5 eV for the third. By those, the first misses. Without GeO₂'s values, whose miss led us to change Ge's PAW file, the first group was 0.29 eV (26.6%) off, and the first misses. 49 more measured values have no calculated one. A measured peak's assignment to a bonding is itself often inferred, and some were measured on another shell, as Ga's and Ge's 3d. Of the shifts in the first two groups, Ge's 5 were 0.70 eV (39%) off, too small. As a test of the frozen core, HSE06's shifts between gas molecules were set against all-electron ΔSCF in PySCF: Ge 2p was, on average over 4 shifts, 0.04 eV (1%) too large. Each value is one atom's, in one small model, and atoms of one bonding differ by a few tenths of an eV in a glass. The core is frozen but for the hole."], "members": [{"member": "Ge106 in a stack of GeO₂ on Ge(001) (model 2), 0.5 Å into the amorphous GeO₂ from interface 1", "HSE06": 0.82, "r²SCAN": 0.79, "PBEsol": 0.7}, {"member": "Ge2 in a stack of nitrided GeO₂ on Ge(001), 1.0 Å into the Ge from interface 2", "HSE06": 0.95, "r²SCAN": 0.93, "PBEsol": 0.8}, {"member": "Ge8 in a stack of HfO₂ on Ge(001), 0.5 Å into the Ge from interface 2", "HSE06": 0.84, "r²SCAN": 0.82, "PBEsol": 0.73}, {"member": "Ge89 in a stack of Al₂O₃ on Ge(001), 0.1 Å into the Ge from interface 1", "HSE06": 0.99, "r²SCAN": 0.93, "PBEsol": 0.8}, {"member": "Ge89 in a stack of SiO₂ on Ge(001), 0.6 Å into the Ge from interface 1", "HSE06": 0.91, "r²SCAN": 0.88, "PBEsol": 0.76}, {"member": "Ge94 in a stack of GeO₂ on Ge(001) (model 2), 2.5 Å into the Ge from interface 1", "HSE06": 0.61, "r²SCAN": 0.61, "PBEsol": 0.52}, {"member": "Ge97 in a stack of GeO₂ on Ge(001), 0.6 Å into the amorphous GeO₂ from interface 1", "HSE06": 0.94, "r²SCAN": 0.92, "PBEsol": 0.82}], "agreement": {"margin": 0.1, "all methods": {"on_each_member's_sign": {"agree": 7, "disagree": 0}, "on_each_pair's_order": {"agree": 7, "disagree": 0, "too_close_to_tell": 14}}, "r²SCAN against HSE06": {"on_each_member's_sign": {"agree": 7, "disagree": 0}, "on_each_pair's_order": {"agree": 11, "disagree": 0, "too_close_to_tell": 10}, "mean_difference": -0.0257, "mean_absolute_difference_as_percent_of_the_mean_size": 3.0, "mean_absolute_difference_in_changes_between_members_as_percent_of_their_mean_size": 14.0}, "PBEsol against HSE06": {"on_each_member's_sign": {"agree": 7, "disagree": 0}, "on_each_pair's_order": {"agree": 7, "disagree": 0, "too_close_to_tell": 14}, "mean_difference": -0.133, "mean_absolute_difference_as_percent_of_the_mean_size": 15.3, "mean_absolute_difference_in_changes_between_members_as_percent_of_their_mean_size": 27.3}}}]}